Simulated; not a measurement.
{"series": "Local modes of Ca_Y–Si_Y in bixbyite Y₂O₃, by charge", "what_changes": "the charge", "about": "These values are gathered from the members' own records, and the series may have further members that aren't given here. A pair of members is compared in the methods that have both. The methods disagree on it if two put it in opposite orders, each by more than any stated margin, and it's otherwise too close to tell if one is within that margin. Signs are counted likewise. A percentage is null where the mean size is within the margin. Agreement between methods doesn't show that they're right.", "quantities": [{"quantity": "the harmonic wavenumber of the highest local vibrational mode of the defect's light atoms and their neighbours, in cm⁻¹", "methods_and_checks": ["Plane-wave PAW DFT in VASP, by finite displacements, in cells of 64 to 224 sites. Each method relaxes the defect itself, on one fixed lattice. A mode counts as local only outside the host's phonon bands, so a defect with none may still vibrate faster than one whose mode lies in a gap between them. Another method's value is for the mode that is highest in r²SCAN, though it may not be that method's own highest. It's r²SCAN's value times their ratio, which may be from a smaller cell or fewer k-points. A small v is a vacancy. For modes of heavier atoms, r²SCAN passed a check against 45 measured lines in semiconductors, with none in an oxide. It found no mode for one. Its harmonic values of the rest were 2.0% off on average and 9% at worst, and its changes between defects in one host were 8% off, with the right sign in 269 of the 270 that were over 3%. HSE06 was about 2% off, and PBEsol and RPBE 3 to 4% too low."], "members": [{"member": "0", "note": "In r²SCAN it lies 30% above the host's phonon bands. The light atom with the largest share is Si (48%), which is nearest to O at 1.67 Å and O at 1.69 Å.", "r²SCAN": 805.0, "HSE06": 815.0, "PBEsol": 779.0, "RPBE": 781.0}, {"member": "+1", "note": "In r²SCAN it lies 30% above the host's phonon bands. The light atom with the largest share is Si (46%), which is nearest to O at 1.67 Å and O at 1.68 Å.", "r²SCAN": 806.0, "HSE06": 817.0, "PBEsol": 768.0, "RPBE": 774.0}], "agreement": {"margin": 10.0, "all methods": {"on_each_member's_sign": {"agree": 2, "disagree": 0}, "on_each_pair's_order": {"agree": 0, "disagree": 0, "too_close_to_tell": 1}}, "HSE06 against r²SCAN": {"on_each_member's_sign": {"agree": 2, "disagree": 0}, "on_each_pair's_order": {"agree": 0, "disagree": 0, "too_close_to_tell": 1}, "mean_difference": 10.5, "mean_absolute_difference_as_percent_of_the_mean_size": 1.3, "mean_absolute_difference_in_changes_between_members_as_percent_of_their_mean_size": null}, "PBEsol against r²SCAN": {"on_each_member's_sign": {"agree": 2, "disagree": 0}, "on_each_pair's_order": {"agree": 0, "disagree": 0, "too_close_to_tell": 1}, "mean_difference": -32.0, "mean_absolute_difference_as_percent_of_the_mean_size": 4.0, "mean_absolute_difference_in_changes_between_members_as_percent_of_their_mean_size": null}, "RPBE against r²SCAN": {"on_each_member's_sign": {"agree": 2, "disagree": 0}, "on_each_pair's_order": {"agree": 0, "disagree": 0, "too_close_to_tell": 1}, "mean_difference": -28.0, "mean_absolute_difference_as_percent_of_the_mean_size": 3.5, "mean_absolute_difference_in_changes_between_members_as_percent_of_their_mean_size": null}}}]}